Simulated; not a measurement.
{"reaction": "Sn(CH3)4 + BH3 → SnH(CH3)3 + BH2CH3", "what": "Exchange of ligands in the gas: CH3 on Sn changes places with H on the B of BH3.", "about": "One reaction of two uncharged molecules in the gas. The first is a precursor for atomic layer or chemical vapour deposition, a fragment of one or the product of its earlier exchanges, and the other a co-reactant, etchant, by-product or radical that it may meet. Such reactions run where doses overlap, and are only analogues of those on a surface. The reaction was listed by rule, so the same pair may react faster in another way, and its molecules may never have been made. Each is taken as a monomer, though some, such as BH3 and many of Al's, dimerise. Formulas show which atoms are joined, and no multiple bonds.", "method": {"program": "PySCF 2.15.1, in Gaussian basis sets with density fitting. Elements beyond Kr have scalar-relativistic core potentials, and lighter ones no relativity.", "search": "The learned potential OrbMol-v2 searched each molecule's shapes, conformers and spins. It sought the path from random guesses with the bonds half made, and by drawing the free molecules together, and followed each saddle down on both sides. Isomers of one complex are taken to interconvert freely.", "structures": "The lowest few forms of each molecule and the lowest path's saddles were relaxed in ωB97X-D3(BJ), in def2-TZVP with def2-SVP on C and H. So were that path's intermediates, and the reactants' complex and the deepest one where the potential binds them by over 34 kJ/mol, in one whole spin. That functional also gave the harmonic vibrations (by finite differences), the dipoles, the Mayer bond orders and the Hirshfeld charges, whose free atoms are spherical, spin-restricted Hartree–Fock ones.", "energies": "Single points on those structures in def2-TZVPD, with no counterpoise correction. ωB97M-V is the main method, and each molecule has the spin that is lowest in it. Open shells are unrestricted, and so is a singlet saddle, pair's complex or molecule with a partly filled d shell, where ωB97X-D3(BJ) finds that lower. Those states were tested for stability only in that functional, from which the others start. The d⁰ molecules of Cr, Ru and Os were tested too, unless a doubt says otherwise, but are taken as open shells only where all four functionals prefer that by 8 kJ/mol or more, since exact exchange favours it. Other singlet molecules are restricted and untested. r²SCAN has no exact exchange, and usually puts barriers too low. Spin–orbit coupling is left out, but for the levels of free O, OH and halogen atoms, which are from separate first-order PBE0 runs in our DFT code.", "CCSD(T)": "On restricted Hartree–Fock orbitals with a frozen core, in def2-TZVPP, plus MP2's change on going to def2-QZVPP. It isn't extrapolated to a complete basis. Transition metals' outer s and p shells, and the d shells of Ga to Br and In to I, are correlated in these valence bases with no counterpoise correction, which overbinds their saddles and complexes (by up to 26 kJ/mol, or 39%, in a few tests in MP2).", "thermal_terms": "Ideal gases at 1 bar, of rigid rotors with unscaled harmonic vibrations, each in one conformer. The entropy of modes under about 100 cm⁻¹ is damped by Grimme's formula. All the methods share these terms.", "rates": "Transition-state theory from the free reactants over each saddle, with Eckart's tunnelling. That is in series with their meeting, as hard spheres 5 Å across, and with the products' parting, by detailed balance with such a meeting (or for a single product, with its falling apart at kT/h). They're forward rates, in the limit of high pressure, with any complex in a steady state. An error of 10 kJ/mol changes one eightfold at 300 °C. The shared entropies' error can be tenfold too, and isn't in the spread."}, "known_errors": ["Against measurements on small molecules, ωB97M-V missed three of our five marks. Its reaction enthalpies are off by 7 kJ/mol on average (8%) in 27 cases with no transition metal, which passed, and by 20 (24%) in 14 with one, which missed. Its 16 rates of abstraction are off threefold on average, which passed. Its 12 other rates are off twentyfold, and their changes between like cases by 106%, which missed. The worst are its only two of transition metals: Ti(NMe2)4 with NH3 is ten million times too slow, for no known reason, and Fe(CO)4 with H2, which changes spin, 20,000 times too fast. Its 20 activation energies are off by 7 kJ/mol (42%), which missed. In that order CCSD(T), which lacks that Ti case, is off by 6%, 16%, elevenfold, eightfold and 21%. Four more cases have no calculated rate. Nearly all the rates are of silanes and germanes, and none is of Mo, W, Ru, Rh or Ir, nor of an exchange between centres, a silylation, an addition to an oxo or a transfer of O.", "In 47 random cases with a rate, most of them small, a separate search from other random starts gave one over ten times higher in 1 (2%), by 300,000 times, and over ten times lower in 2.", "DFT refines only the potential's lowest saddle for a stage, unless that fails. "], "molecules": {"Sn(CH3)4": {"spin": "singlet", "reacting_bonds": ["Sn–C 2.14 Å, order 1.02"], "charges_e": ["Sn +0.52"], "dipole_D": 0.0, "symmetry_number": 12}, "BH3": {"spin": "singlet", "reacting_bonds": ["B–H 1.20 Å, order 0.98"], "charges_e": ["B +0.18"], "dipole_D": 0.0, "symmetry_number": 6}, "SnH(CH3)3": {"spin": "singlet", "reacting_bonds": ["Sn–H 1.72 Å, order 0.93"], "charges_e": ["Sn +0.47"], "dipole_D": 0.63, "symmetry_number": 3}, "BH2CH3": {"spin": "singlet", "reacting_bonds": ["B–C 1.56 Å, order 1.16"], "charges_e": ["B +0.18"], "dipole_D": 0.71, "symmetry_number": 1}}, "reaction_enthalpy_at_298_K_kJ_mol": {"ωB97M-V": -31.7, "PW6B95-D3(BJ)": -33.5, "PBE0-D3(BJ)": -35.0, "r²SCAN-D4": -35.6, "CCSD(T)": -22.6, "range": "13.0 kJ/mol, 41% of their mean size", "signs": "agree"}, "of_which_zero_point_kJ_mol": 1.8, "reaction_entropy_at_298_K_J_mol_K": 27.9, "ωB97M-V_reaction_free_energy_at_1_bar_kJ_mol": {"100 °C": -42.4, "200 °C": -45.5, "300 °C": -48.6, "400 °C": -51.7}, "paths": [{"whole_spin": "singlet", "tries": 128, "path": "The lowest found. A lower one may exist.", "stages": [{"saddle_between": "the reactants' complex and the products' complex, by descents on the potential, whose saddle is like this one", "imaginary_mode_cm-1": "292i", "enthalpy_over_the_free_reactants_at_298_K_kJ_mol": {"ωB97M-V": 15.9, "PW6B95-D3(BJ)": 10.3, "PBE0-D3(BJ)": 4.7, "r²SCAN-D4": 5.4, "CCSD(T)": 20.5, "range": "15.8 kJ/mol, 139% of their mean size", "signs": "agree"}, "of_which_zero_point_kJ_mol": 12.9, "entropy_at_298_K_J_mol_K": -132.9, "parting": ["Sn–C 2.23 Å, order 0.70", "B–H 1.21 Å, order 0.85"], "forming": ["Sn–H 2.38 Å, order 0.10", "B–C 2.03 Å, order 0.46"], "other_bonds_between_the_two": ["Sn–B 2.72 Å, order 0.15"], "charge_on_the_first_reactants_atoms_e": 0.25, "structure_Å": "Sn 0.00 0.00 0.00; C -0.48 1.64 -1.26; H -0.39 1.36 -2.32; H 0.19 2.48 -1.04; H -1.52 1.95 -1.07; C -1.74 -1.28 0.55; H -1.20 -1.91 1.26; H -2.53 -1.94 0.16; H -2.29 -0.49 1.09; C 0.28 0.74 1.99; H 0.43 -0.08 2.70; H 1.17 1.39 2.03; H -0.59 1.33 2.32; C 1.69 -1.18 -0.52; H 1.88 -1.13 -1.60; H 2.58 -0.82 0.02; H 1.50 -2.23 -0.25; B -1.77 -1.46 -1.46; H -2.62 -0.64 -1.72; H -0.68 -1.22 -1.93; H -2.07 -2.62 -1.61"}], "lowest_complexes_found": [{"what": "the products' complex", "enthalpy_over_the_free_reactants_at_298_K_kJ_mol": {"ωB97M-V": -70.3, "PW6B95-D3(BJ)": -81.4, "PBE0-D3(BJ)": -91.0, "r²SCAN-D4": -88.5, "range": "20.7 kJ/mol, 25% of their mean size", "signs": "agree"}, "entropy_at_298_K_J_mol_K": -124.6, "parting": ["Sn–C 3.55 Å, order 0.00", "B–H 1.32 Å, order 0.54"], "forming": ["Sn–H 1.88 Å, order 0.40", "B–C 1.61 Å, order 1.13"], "other_bonds_between_the_two": ["Sn–B 2.50 Å, order 0.29", "Sn–H 2.26 Å, order 0.17"], "charge_on_the_first_reactants_atoms_e": 0.22}]}], "rates": {"°C": [100, 200, 300, 400], "log10_rate_constant_cm3_per_molecule_and_s": {"ωB97M-V": [-15.6, -14.9, -14.5, -14.1], "PW6B95-D3(BJ)": [-14.8, -14.3, -14.0, -13.7], "PBE0-D3(BJ)": [-14.0, -13.7, -13.4, -13.3], "r²SCAN-D4": [-14.1, -13.8, -13.5, -13.3], "CCSD(T)": [-16.2, -15.4, -14.9, -14.5], "range": [2.2, 1.7, 1.5, 1.2]}, "ωB97M-V_log10_chance_per_collision": [-6.4, -5.8, -5.4, -5.0], "ωB97M-V_limited_at_300_°C_by": "a saddle", "ωB97M-V_tunnelling_factor_at_the_highest_saddle": [1.1, 1.0, 1.0, 1.0]}, "run_times": ["search over shapes, conformers and spins, with the learned potential OrbMol-v2, 4 runs (4 to 17 atoms): 12 to 50 s each on 4 vCPUs (AMD EPYC, Intel Xeon).", "ωB97X-D3(BJ) relaxations and vibrations, and single points in four functionals, in PySCF (17 atoms): 384 s on 8 vCPUs (AMD EPYC).", "ωB97X-D3(BJ) relaxations and vibrations, and single points in four functionals, in PySCF, 3 runs (4 to 14 atoms): 14 to 308 s each on 4 vCPUs (AMD EPYC, Intel Xeon).", "search for a reaction's path, with the learned potential OrbMol-v2, 2 runs (21 atoms): 545 to 579 s each on 16 vCPUs (AMD EPYC, Intel Xeon).", "ωB97X-D3(BJ) saddle search and vibrations, and single points in four functionals, in PySCF (21 atoms): 596 s on 8 vCPUs (AMD EPYC).", "ωB97X-D3(BJ) relaxation of a complex, its vibrations, and single points in four functionals, in PySCF (21 atoms): 636 s on 8 vCPUs (AMD EPYC).", "CCSD(T) in a triple-zeta basis, and MP2 in that and a quadruple-zeta one, in PySCF (21 atoms): 2,760 s on 32 vCPUs (AMD EPYC).", "CCSD(T) in a triple-zeta basis, and MP2 in that and a quadruple-zeta one, in PySCF, 2 runs (14 to 17 atoms): 773 to 1,463 s each on 16 vCPUs (AMD EPYC).", "CCSD(T) in a triple-zeta basis, and MP2 in that and a quadruple-zeta one, in PySCF, 2 runs (4 to 7 atoms): 5 to 24 s each on 4 vCPUs (AMD EPYC)."]}